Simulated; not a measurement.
{"material": "Pm-3m Ti₃AlN(110) on P2₁2₁2₁ Ag₂SiO₃(001)", "family": "metals on semiconductors and insulators", "design": {"substrate": "Ag2SiO3", "film": "Ti3AlN", "fit": 1}, "method": "One abrupt interface between two stoichiometric slabs in vacuum, at 0 K, with the film strained to the substrate. Indices are on the axes of each space group's standard setting. Each crystal was relaxed beforehand in r²SCAN+rVV10 in VASP. The learned potential PET-MAD ranked its faces and endings, and with D3 chose the arrangement, and but for magnetic metals and some other magnets set the film's thinning and inner displacements and each slab's far face, which DFT holds as they are. r²SCAN+rVV10 in our DFT code (PAW, 480 eV, dipole correction) relaxed up to 6 Å on each side of the interface, and the same atoms of each slab alone, for up to three pairs of endings. The values are those of the pair with the highest work of separation less the cost of its two cuts, which is the potential's less what the bare slabs gain in DFT. Band edges are those of the unstrained bulk crystals in HSE06, plus any spin–orbit shift from r²SCAN in VASP, lined up by the atoms' potentials in each slab's middle, and followed to the interface along any field there.", "check_against_measurements": {"summary": "The barriers were compared with published measurements on 249 pairs, whatever face was measured and with a pair's two barriers related by its measured gap, and were 0.45 eV off for electrons and 0.53 for holes (root mean square), with the largest misses on wide gaps. Their differences between two substrates under one metal beat predicting none, though for electrons only narrowly without the gaps of over 5 eV, but those between two metals on one substrate didn't: they were 0.44 eV off against 0.38, though 70% of those measured at 0.2 eV or more had the right sign. The works were compared with those of 62 pairs, mostly from liquid drops on ceramics or glass and then raised by 28% (the median by which the solid metals' calculated surface energies exceed their liquids' measured surface tensions), and were 0.76 J/m² too high on average, most of all on nitrides, SiC and diamond, and their differences were worse than predicting none (1.04 against 0.54 J/m²). The dipole is unchecked. Where two metals' barriers were calculated to differ by 0.65 eV or more, the measured difference was typically a third of that, so a ranking of metals is the calculation's, and may not hold in real contacts. The 25 electron barriers that were calculated at 0.6 eV or less, with 1.5 eV or more for holes, were 0.5 eV too low on average. About a fifth of the library was added after this comparison: most of its magnets, ordered alloys and semimetals, every crystal of over 24 atoms, and those with Pr, Nd or a noble gas. Eleven electron barriers with those metals, seven of them Cr's, were then 0.77 eV off, or 0.43 without Cr on BN, which was 2.2 eV too low. Three more were stopped unfinished.", "properties": {"electron barrier": {"bar": "missed, with an error in a change of substrate of 0.63 eV, against a bar of 0.40 and 1.31 for predicting no change", "least_change_taken_as_resolved": "0.65 eV"}, "hole barrier": {"bar": "missed, with an error in a change of substrate of 0.80 eV, against a bar of 0.40 and 1.71 for predicting no change", "least_change_taken_as_resolved": "0.8 eV"}}, "failed": {"a barrier's change between two metals on one substrate": "an error of 0.44 eV, against a bar of 0.40 and 0.38 for predicting no change", "work of separation": "an error in a change of 1.04 J/m², against a bar of 0.45 and 0.54 for predicting no change"}}, "known_limit": "Against measurements of liquid metals on crystals with a gap, this method's works of separation did worse than predicting no change. They are those of ideal, clean faces, and can be many times the measured ones, above all on diamond, SiC and nitrides.", "warnings": ["Nothing tests how far the two crystals would react in time, or whether this interface could be grown. Other faces, endings or oxygen contents can give very different values."], "caution": "Some of these results are doubtful; see the notes after them.", "substrate": {"formula": "Ag2SiO3", "space_group": "P2_12_12_1", "lattice_lengths_A": [4.551, 6.998, 9.953], "face": "(001)", "cells_in_the_ending": 1, "outer_planes_before_relaxing": "Ag, O at 0.7 Å, Ag at 1.6 Å, SiO₂ at 2.3 Å", "on_the_relaxed_bare_face": "each element's outermost atom lies at a depth of 0.0 Å for Ag, 0.4 Å for O and 1.9 Å for Si", "hse06_gap_eV": 2.02, "r2scan_rvv10_gap_without_spin_orbit_coupling_eV": 0.99, "spin_orbit_coupling_included": true, "bare_ionisation_energy_eV": 6.02, "bare_electron_affinity_eV": 4.0}, "film": {"formula": "Ti3AlN", "space_group": "Pm-3m", "lattice_lengths_A": [4.11, 4.11, 4.11], "face": "(110)", "cells_in_the_ending": 1, "outer_planes_before_relaxing": "Ti₂, TiAlN at 1.5 Å, Ti₂ at 2.9 Å", "on_the_relaxed_bare_face": "each element's outermost atom lies at a depth of 0.0 Å for Ti, 1.5 Å for Al and 1.5 Å for N", "note": "The lattice lengths are the unstrained crystal's, and the bare levels the strained film's.", "bare_work_function_eV": 3.94}, "fit": "4 cells of Ti₃AlN(110) on 3 of Ag₂SiO₃(001), with [001] along [110], in 95.5 Å² and 260 atoms; the film is strained by +4.3% and −4.1% in the plane and +0.1% along its normal", "values": {"electron_barrier_eV": 0.26, "hole_barrier_eV": 1.76, "work_of_separation_J_per_m2": 3.97, "shortest_distance_across_A": 1.94, "interface_dipole_eV": -0.32}, "standard_errors": {"electron_barrier_eV": 0.2, "hole_barrier_eV": 0.2, "interface_dipole_eV": 0.2}, "definitions": {"electron_barrier_eV": "The substrate's conduction edge less the Fermi level.", "hole_barrier_eV": "The Fermi level less the substrate's valence edge.", "work_of_separation_J_per_m2": "The energy to part the interface into two relaxed slabs, with the film still strained.", "shortest_distance_across_A": "The shortest distance between an atom of the substrate and one of the film.", "interface_dipole_eV": "How far joining raises the film's levels against the substrate's, from where a common vacuum level puts them.", "standard_errors": "Rough allowances for tied endings, a field in a slab, charge in r²SCAN's bands or a semimetal's gap on the k-mesh. They aren't statistical, and leave out the method's own error."}, "search": ["the learned potential PET-MAD, with D3's dispersion, relaxed 32 placings of 3 pairs of endings, and has a work of separation of 4.10 J/m² for this one", "Ag₂SiO₃ ends, before relaxing and in one cell of its face, in Ag, O at 0.7 Å, Ag at 1.6 Å, SiO₂ at 2.3 Å", "Ti₃AlN ends, before relaxing and in one cell of its face, in Ti₂, TiAlN at 1.5 Å, Ti₂ at 2.9 Å"], "other_endings": ["in the same DFT with Ti₃AlN ending in Ti, TiAlN at 1.5 Å, Ti₂ at 2.9 Å (the cut goes through a plane of Ti₂, and leaves it partly filled, with Ti), which ranks 0.67 J/m² behind: electron barrier 0.07 eV, hole barrier 1.95 eV, dipole −1.18 eV and work of separation 3.26 J/m², with a bare work function of 2.90 eV for Ti₃AlN and Ti–O nearest across (its joined cell's furthest atom, of Ag, moved 3.41 Å; less sure, for charge in r²SCAN's own bands, a rearranged joined cell, a rearranged bare slab and the start of a reaction or of mixing)", "in the same DFT with Ti₃AlN ending in TiAlN, Ti₂ at 1.5 Å, TiAlN at 2.9 Å, which ranks 1.41 J/m² behind: electron barrier 0.34 eV, hole barrier 1.68 eV, dipole −0.62 eV and work of separation 2.65 J/m², with a bare work function of 3.72 eV for Ti₃AlN and Ti–O nearest across (its joined cell's furthest atom, of Ag, moved 2.12 Å; less sure, for charge in r²SCAN's own bands, a rearranged joined cell, a rearranged bare slab and the start of a reaction or of mixing)"], "bonding": "shortest distance across 1.94 Å (Ti–O, the film's atom first); contacts within 1.17 times their covalent radii and 0.7 Å of both atoms' shortest: Ti–O 10.5 per nm² at 1.94–2.22 Å, Al–Ag 2.1 per nm² at 2.63–2.74 Å, Ti–Ag 6.3 per nm² at 2.67–2.84 Å", "structure": {"cell_A": [[4.551, 6.998, 0.0], [-9.102, 6.998, 0.0], [0.0, 0.0, 50.4]], "symbols": "Ag O Ag Si O O O O Si Ag O Ag Ag O Ag Si O O O O Si Ag O Ag Ag O Ag Si O O O O Si Ag O Ag Ag O Ag Si O O O O Si Ag O Ag Ag O Ag Si O O O O Si Ag O Ag Ag O Ag Si O O O O Si Ag O Ag Ag O Ag Si O O O O Si Ag O Ag Ag O Ag Si O O O O Si Ag O Ag Ag O Ag Si O O O O Si Ag O Ag Ag O Ag Si O O O O Si Ag O Ag Ag O Ag Si O O O O Si Ag O Ag Ag O Ag Si O O O O Si Ag O Ag Ag O Ag Si O O O O Si Ag O Ag Ag O Ag Si O O O O Si Ag O Ag Ag O Ag Si O O O O Si Ag O Ag Ti Al N Ti Ti Ti Al N Ti Ti Ti Al N Ti Ti Ti Al N Ti Ti Ti Al N Ti Ti Ti Al N Ti Ti Ti Al N Ti Ti Ti Al N Ti Ti Ti Al N Ti Ti Ti Al N Ti Ti Ti Al N Ti Ti Ti Al N Ti Ti Ti Al N Ti Ti Ti Al N Ti Ti Ti Al N Ti Ti Ti Al N Ti Ti", "substrate_atoms": 180, "positions_from_the_learned_potential_A": [[-2.32, 10.84, 7.27], [-3.69, 12.48, 7.25], [-4.53, 9.42, 8.72], [-4.27, 12.88, 8.66], [-5.39, 4.68, 9.06], [-0.44, 7.31, 8.88], [-2.69, 10.05, 9.93], [-3.14, 12.71, 9.91], [-2.05, 11.51, 10.17], [-1.81, 7.86, 10.55], [-5.91, 4.66, 11.64], [-4.49, 9.83, 11.73], [-4.59, 6.36, 12.2], [-3.17, 8.08, 12.37], [-2.72, 11.43, 13.31], [-2.51, 7.98, 13.85], [-1.38, 9.18, 13.97], [-6.41, 6.54, 14.12], [-4.14, 10.96, 14.84], [-3.65, 8.32, 14.99], [-0.23, 9.51, 15.11], [-5.0, 6.07, 15.65], [-0.93, 9.42, 16.58], [-2.37, 11.16, 16.68], [-2.18, 7.66, 17.25], [-3.62, 12.92, 17.35], [-4.1, 9.57, 18.28], [-4.32, 13.01, 18.82], [-5.45, 4.82, 18.94], [-0.41, 7.46, 19.09], [-2.69, 10.04, 19.81], [-3.18, 12.68, 19.96], [-2.04, 11.48, 20.08], [-1.83, 7.93, 20.62], [-5.9, 4.57, 21.55], [-4.45, 9.83, 21.66], [-4.65, 6.33, 22.23], [-3.2, 8.07, 22.33], [-2.72, 11.43, 23.26], [-2.51, 7.98, 23.8], [-1.38, 9.18, 23.92], [-6.41, 6.54, 24.07], [-4.14, 10.96, 24.79], [-3.65, 8.32, 24.94], [-0.23, 9.51, 25.06], [-5.0, 6.07, 25.6], [-0.91, 9.41, 26.53], [-2.35, 11.17, 26.47], [-2.12, 7.63, 27.18], [-3.64, 12.9, 27.26], [-4.0, 9.57, 28.12], [-3.93, 13.24, 28.8], [-5.38, 4.81, 28.77], [-0.6, 7.27, 29.23], [-2.18, 9.7, 29.32], [-3.28, 12.08, 29.78], [-1.91, 11.19, 29.82], [-2.93, 8.49, 30.98], [-1.33, 11.25, 31.36], [-4.75, 6.56, 31.8], [2.23, 3.84, 7.27], [0.86, 5.48, 7.25], [0.03, 2.42, 8.72], [0.28, 5.89, 8.66], [-5.39, 11.68, 9.06], [-4.99, 7.31, 8.88], [1.87, 3.05, 9.93], [1.41, 5.72, 9.91], [2.5, 4.51, 10.17], [-6.36, 7.86, 10.55], [-5.91, 11.65, 11.64], [0.06, 2.83, 11.73], [-4.59, 13.36, 12.2], [-7.72, 8.08, 12.37], [1.83, 4.43, 13.31], [-7.06, 7.98, 13.85], [-5.93, 9.18, 13.97], [2.69, 6.54, 14.12], [0.41, 3.96, 14.84], [-8.2, 8.32, 14.99], [-4.78, 9.51, 15.11], [-5.0, 13.07, 15.65], [-5.48, 9.42, 16.58], [2.18, 4.16, 16.68], [-6.73, 7.66, 17.25], [0.93, 5.93, 17.35], [0.45, 2.57, 18.28], [0.23, 6.01, 18.82], [-5.45, 11.82, 18.94], [-4.97, 7.46, 19.09], [1.86, 3.04, 19.81], [1.38, 5.68, 19.96], [2.51, 4.48, 20.08], [-6.38, 7.93, 20.62], [-5.9, 11.57, 21.55], [0.1, 2.84, 21.66], [-4.65, 13.33, 22.23], [-7.75, 8.07, 22.33], [1.83, 4.43, 23.26], [-7.06, 7.98, 23.8], [-5.93, 9.18, 23.92], [2.69, 6.54, 24.07], [0.41, 3.96, 24.79], [-8.2, 8.32, 24.94], [-4.78, 9.51, 25.06], [-5.0, 13.07, 25.6], [-5.5, 9.54, 26.53], [2.18, 4.15, 26.87], [-6.66, 7.71, 27.12], [0.82, 5.72, 27.53], [0.36, 2.57, 28.55], [0.14, 5.88, 29.0], [3.54, 6.25, 29.06], [-4.88, 7.44, 28.9], [-5.59, 12.16, 31.47], [1.26, 5.75, 30.21], [2.77, 6.23, 30.49], [-5.62, 9.19, 30.52], [2.99, 7.57, 31.4], [-7.3, 7.31, 31.43], [-2.32, 3.84, 7.27], [-3.69, 5.48, 7.25], [0.03, 9.42, 8.72], [-4.27, 5.89, 8.66], [-0.84, 4.68, 9.06], [4.11, 7.31, 8.88], [-2.69, 3.05, 9.93], [-3.14, 5.72, 9.91], [-2.05, 4.51, 10.17], [2.74, 7.86, 10.55], [-1.36, 4.66, 11.64], [0.06, 9.83, 11.73], [-0.04, 6.36, 12.2], [1.38, 8.08, 12.37], [-2.72, 4.43, 13.31], [2.04, 7.98, 13.85], [-1.38, 2.18, 13.97], [-1.86, 6.54, 14.12], [-4.14, 3.96, 14.84], [0.9, 8.32, 14.99], [-0.23, 2.52, 15.11], [-0.45, 6.07, 15.65], [-0.93, 2.43, 16.58], [-2.37, 4.16, 16.68], [2.37, 7.66, 17.25], [-3.62, 5.93, 17.35], [0.45, 9.57, 18.28], [-4.32, 6.01, 18.82], [-0.9, 4.82, 18.94], [-0.41, 0.46, 19.09], [-2.69, 3.04, 19.81], [-3.18, 5.68, 19.96], [-2.04, 4.48, 20.08], [2.72, 7.93, 20.62], [-1.35, 4.57, 21.55], [0.1, 9.83, 21.66], [-0.1, 6.33, 22.23], [1.35, 8.07, 22.33], [-2.72, 4.43, 23.26], [2.04, 7.98, 23.8], [-1.38, 2.18, 23.92], [-1.86, 6.54, 24.07], [-4.14, 3.96, 24.79], [0.9, 8.32, 24.94], [-0.23, 2.52, 25.06], [-0.45, 6.07, 25.6], [-0.92, 2.39, 26.55], [-2.38, 3.99, 26.77], [2.26, 7.61, 27.09], [-3.49, 5.82, 27.24], [0.35, 9.3, 28.46], [-4.25, 6.0, 28.66], [-0.87, 4.54, 29.31], [-7.92, 7.66, 29.29], [-2.7, 3.35, 31.18], [-3.21, 5.58, 29.87], [-2.04, 4.67, 30.48], [0.6, 2.64, 31.81], [-1.29, 5.55, 31.64], [-0.19, 8.03, 31.42], [-2.32, 9.61, 43.15], [-4.6, 11.36, 42.89], [-1.18, 11.37, 43.0], [-2.33, 12.29, 41.69], [-0.03, 10.43, 41.69], [-4.59, 11.36, 40.09], [-2.32, 9.61, 40.18], [-3.46, 13.11, 40.18], [-0.04, 10.47, 38.71], [-2.31, 12.24, 38.71], [-2.38, 9.68, 37.27], [-4.61, 11.36, 37.3], [-1.17, 11.37, 37.24], [-6.86, 5.44, 35.88], [-0.13, 10.55, 35.66], [-4.52, 11.29, 34.63], [-2.29, 9.59, 34.39], [-3.49, 13.07, 34.3], [-4.33, 3.6, 32.67], [-2.26, 11.97, 33.02], [2.23, 6.11, 43.15], [-0.04, 7.86, 42.89], [3.38, 7.87, 43.0], [2.22, 8.79, 41.69], [-4.58, 13.93, 41.69], [-0.04, 7.86, 40.09], [2.23, 6.12, 40.18], [1.09, 9.61, 40.18], [4.51, 6.97, 38.71], [2.24, 8.74, 38.71], [2.27, 6.11, 37.31], [-0.06, 7.93, 37.24], [3.35, 7.88, 37.23], [2.15, 8.73, 35.74], [-0.05, 0.14, 35.69], [-0.02, 7.93, 34.25], [2.19, 6.08, 34.5], [-3.41, 2.68, 34.2], [-4.86, 13.45, 32.85], [-2.24, 1.99, 32.66], [-4.6, 6.11, 43.15], [-6.87, 7.86, 42.89], [-3.45, 7.87, 43.0], [-4.61, 8.79, 41.69], [-2.31, 6.93, 41.69], [-6.87, 7.86, 40.09], [-4.59, 6.12, 40.18], [-5.73, 9.61, 40.18], [-2.32, 6.97, 38.71], [-4.59, 8.74, 38.71], [-4.55, 6.1, 37.31], [-6.92, 7.9, 37.25], [-3.47, 7.89, 37.26], [-4.73, 8.69, 35.82], [-2.36, 7.12, 35.74], [-6.94, 7.85, 34.12], [-4.59, 6.11, 34.38], [-5.83, 9.65, 34.31], [-2.24, 6.72, 32.94], [-4.47, 8.82, 33.13], [-0.05, 2.61, 43.15], [-2.32, 4.36, 42.89], [1.1, 4.37, 43.0], [-0.06, 5.29, 41.69], [-6.86, 10.43, 41.69], [-2.32, 4.36, 40.09], [-0.04, 2.62, 40.18], [-1.18, 6.11, 40.18], [2.23, 3.47, 38.71], [-0.04, 5.25, 38.71], [-0.15, 2.67, 37.26], [-2.34, 4.37, 37.3], [1.1, 4.36, 37.28], [-0.03, 5.4, 35.95], [2.1, 3.47, 35.73], [-2.29, 4.38, 34.63], [-0.12, 2.63, 34.35], [-1.12, 6.13, 34.43], [-6.31, 10.89, 32.73], [-0.02, 5.1, 33.1]], "relaxed_positions_A": [[-2.32, 10.84, 7.27], [-3.69, 12.48, 7.25], [-4.53, 9.42, 8.72], [-4.27, 12.88, 8.66], [-5.39, 4.68, 9.06], [-0.44, 7.31, 8.88], [-2.69, 10.05, 9.93], [-3.14, 12.71, 9.91], [-2.05, 11.51, 10.17], [-1.81, 7.86, 10.55], [-5.91, 4.66, 11.64], [-4.49, 9.83, 11.73], [-4.59, 6.36, 12.2], [-3.17, 8.08, 12.37], [-2.72, 11.43, 13.31], [-2.51, 7.98, 13.85], [-1.38, 9.18, 13.97], [-6.41, 6.54, 14.12], [-4.14, 10.96, 14.84], [-3.65, 8.32, 14.99], [-0.23, 9.51, 15.11], [-5.0, 6.07, 15.65], [-0.93, 9.42, 16.58], [-2.37, 11.16, 16.68], [-2.18, 7.66, 17.25], [-3.62, 12.92, 17.35], [-4.1, 9.57, 18.28], [-4.32, 13.01, 18.82], [-5.45, 4.82, 18.94], [-0.41, 7.46, 19.09], [-2.69, 10.04, 19.81], [-3.18, 12.68, 19.96], [-2.04, 11.48, 20.08], [-1.83, 7.93, 20.62], [-5.9, 4.57, 21.55], [-4.45, 9.83, 21.66], [-4.65, 6.33, 22.23], [-3.2, 8.07, 22.33], [-2.72, 11.43, 23.26], [-2.51, 7.98, 23.8], [-1.38, 9.18, 23.92], [-6.41, 6.54, 24.07], [-4.14, 10.96, 24.79], [-3.65, 8.32, 24.94], [-0.23, 9.51, 25.06], [-5.0, 6.07, 25.6], [-0.91, 9.43, 26.53], [-2.34, 11.15, 26.47], [-2.1, 7.63, 27.19], [-3.64, 12.84, 27.24], [-3.98, 9.56, 28.13], [-3.95, 13.17, 28.78], [-5.46, 4.9, 28.74], [-0.72, 7.25, 29.21], [-2.1, 9.7, 29.29], [-3.33, 12.01, 29.77], [-1.91, 11.2, 29.8], [-2.92, 8.42, 30.86], [-1.33, 11.27, 31.35], [-4.76, 6.56, 31.77], [2.23, 3.84, 7.27], [0.86, 5.48, 7.25], [0.03, 2.42, 8.72], [0.28, 5.89, 8.66], [-5.39, 11.68, 9.06], [-4.99, 7.31, 8.88], [1.87, 3.05, 9.93], [1.41, 5.72, 9.91], [2.5, 4.51, 10.17], [-6.36, 7.86, 10.55], [-5.91, 11.65, 11.64], [0.06, 2.83, 11.73], [-4.59, 13.36, 12.2], [-7.72, 8.08, 12.37], [1.83, 4.43, 13.31], [-7.06, 7.98, 13.85], [-5.93, 9.18, 13.97], [2.69, 6.54, 14.12], [0.41, 3.96, 14.84], [-8.2, 8.32, 14.99], [-4.78, 9.51, 15.11], [-5.0, 13.07, 15.65], [-5.48, 9.42, 16.58], [2.18, 4.16, 16.68], [-6.73, 7.66, 17.25], [0.93, 5.93, 17.35], [0.45, 2.57, 18.28], [0.23, 6.01, 18.82], [-5.45, 11.82, 18.94], [-4.97, 7.46, 19.09], [1.86, 3.04, 19.81], [1.38, 5.68, 19.96], [2.51, 4.48, 20.08], [-6.38, 7.93, 20.62], [-5.9, 11.57, 21.55], [0.1, 2.84, 21.66], [-4.65, 13.33, 22.23], [-7.75, 8.07, 22.33], [1.83, 4.43, 23.26], [-7.06, 7.98, 23.8], [-5.93, 9.18, 23.92], [2.69, 6.54, 24.07], [0.41, 3.96, 24.79], [-8.2, 8.32, 24.94], [-4.78, 9.51, 25.06], [-5.0, 13.07, 25.6], [-5.49, 9.53, 26.52], [2.14, 4.13, 26.88], [-6.67, 7.73, 27.17], [0.78, 5.72, 27.54], [0.36, 2.57, 28.59], [0.09, 5.89, 28.99], [3.51, 6.19, 29.03], [-4.83, 7.48, 28.88], [-5.65, 12.17, 31.46], [1.22, 5.83, 30.21], [2.75, 6.25, 30.45], [-5.64, 9.26, 30.48], [3.04, 7.58, 31.36], [-7.28, 7.38, 31.42], [-2.32, 3.84, 7.27], [-3.69, 5.48, 7.25], [0.03, 9.42, 8.72], [-4.27, 5.89, 8.66], [-0.84, 4.68, 9.06], [4.11, 7.31, 8.88], [-2.69, 3.05, 9.93], [-3.14, 5.72, 9.91], [-2.05, 4.51, 10.17], [2.74, 7.86, 10.55], [-1.36, 4.66, 11.64], [0.06, 9.83, 11.73], [-0.04, 6.36, 12.2], [1.38, 8.08, 12.37], [-2.72, 4.43, 13.31], [2.04, 7.98, 13.85], [-1.38, 2.18, 13.97], [-1.86, 6.54, 14.12], [-4.14, 3.96, 14.84], [0.9, 8.32, 14.99], [-0.23, 2.52, 15.11], [-0.45, 6.07, 15.65], [-0.93, 2.43, 16.58], [-2.37, 4.16, 16.68], [2.37, 7.66, 17.25], [-3.62, 5.93, 17.35], [0.45, 9.57, 18.28], [-4.32, 6.01, 18.82], [-0.9, 4.82, 18.94], [-0.41, 0.46, 19.09], [-2.69, 3.04, 19.81], [-3.18, 5.68, 19.96], [-2.04, 4.48, 20.08], [2.72, 7.93, 20.62], [-1.35, 4.57, 21.55], [0.1, 9.83, 21.66], [-0.1, 6.33, 22.23], [1.35, 8.07, 22.33], [-2.72, 4.43, 23.26], [2.04, 7.98, 23.8], [-1.38, 2.18, 23.92], [-1.86, 6.54, 24.07], [-4.14, 3.96, 24.79], [0.9, 8.32, 24.94], [-0.23, 2.52, 25.06], [-0.45, 6.07, 25.6], [-0.9, 2.39, 26.55], [-2.43, 3.94, 26.8], [2.24, 7.64, 27.13], [-3.5, 5.81, 27.22], [0.33, 9.24, 28.5], [-4.26, 6.01, 28.63], [-0.9, 4.54, 29.32], [-7.93, 7.6, 29.26], [-2.73, 3.35, 31.2], [-3.27, 5.54, 29.86], [-2.07, 4.67, 30.48], [0.56, 2.72, 31.62], [-1.35, 5.58, 31.63], [-0.18, 8.07, 31.43], [-2.32, 9.59, 43.13], [-4.59, 11.34, 42.87], [-1.17, 11.35, 42.98], [-2.33, 12.27, 41.67], [-0.03, 10.41, 41.67], [-4.59, 11.34, 40.07], [-2.32, 9.6, 40.16], [-3.45, 13.09, 40.16], [-0.04, 10.45, 38.69], [-2.31, 12.22, 38.69], [-2.42, 9.68, 37.26], [-4.61, 11.34, 37.28], [-1.17, 11.35, 37.22], [-6.85, 5.43, 35.87], [-0.12, 10.46, 35.7], [-4.55, 11.32, 34.64], [-2.31, 9.61, 34.38], [-3.52, 13.08, 34.29], [-4.36, 3.62, 32.69], [-2.33, 11.98, 32.97], [2.23, 6.09, 43.13], [-0.04, 7.84, 42.87], [3.38, 7.85, 42.98], [2.22, 8.77, 41.67], [-4.58, 13.91, 41.67], [-0.04, 7.84, 40.07], [2.24, 6.1, 40.16], [1.1, 9.59, 40.16], [4.51, 6.95, 38.69], [2.24, 8.73, 38.69], [2.29, 6.09, 37.27], [-0.06, 7.9, 37.22], [3.36, 7.87, 37.21], [2.13, 8.73, 35.74], [-0.04, 0.2, 35.66], [-0.03, 7.93, 34.25], [2.19, 6.08, 34.47], [-3.41, 2.68, 34.18], [-4.84, 13.46, 32.81], [-2.22, 1.95, 32.66], [-4.59, 6.09, 43.13], [-6.87, 7.84, 42.87], [-3.45, 7.85, 42.98], [-4.6, 8.77, 41.67], [-2.3, 6.91, 41.67], [-6.87, 7.84, 40.07], [-4.59, 6.1, 40.16], [-5.73, 9.59, 40.16], [-2.32, 6.95, 38.69], [-4.58, 8.73, 38.69], [-4.53, 6.08, 37.27], [-6.91, 7.88, 37.23], [-3.46, 7.87, 37.24], [-4.72, 8.66, 35.78], [-2.33, 7.13, 35.71], [-6.9, 7.83, 34.08], [-4.59, 6.07, 34.35], [-5.82, 9.64, 34.27], [-2.26, 6.77, 32.93], [-4.47, 8.88, 33.04], [-0.04, 2.59, 43.13], [-2.32, 4.34, 42.87], [1.1, 4.35, 42.98], [-0.05, 5.27, 41.67], [-6.85, 10.41, 41.67], [-2.31, 4.34, 40.07], [-0.04, 2.6, 40.16], [-1.18, 6.09, 40.16], [2.24, 3.46, 38.69], [-0.03, 5.23, 38.69], [-0.18, 2.68, 37.24], [-2.34, 4.35, 37.28], [1.11, 4.34, 37.25], [-0.05, 5.39, 35.94], [2.11, 3.45, 35.73], [-2.29, 4.36, 34.63], [-0.08, 2.65, 34.28], [-1.13, 6.09, 34.38], [-6.35, 10.89, 32.72], [0.01, 5.14, 33.05]], "largest_force_eV_per_A": 0.046}, "notes_on_the_results": {"warnings": ["The Fermi level has reached r²SCAN's own conduction band, whose carriers hold it back, so the barriers are less sure. The edges are read just behind the relaxed atoms.", "The joined cell has rearranged, moving an atom of Ag in Ag₂SiO₃ by 3.2 Å, and another search could end elsewhere.", "The crystals have begun to react or mix, and the values include that. These atoms have lost at least half of their shortest bonds to their own crystal, and are bonded to the other: 3 Ag of Ag₂SiO₃ (from O to Ti).", "Alone, the slab of Ag₂SiO₃ has rearranged, moving an atom of Ag by 1.7 Å. Its bare levels are that slab's, and the work is measured against it."]}, "run_times": ["structure search with the learned potential PET-MAD and D3 (260 atoms): 1,108 s on 16 vCPUs (AMD EPYC).", "r²SCAN+rVV10 potentials and edges of a bulk crystal in our DFT code (24 atoms): 16 s on 16 vCPUs (AMD EPYC).", "HSE06 band edges of a bulk crystal in our DFT code (24 atoms): 9 s on 60 vCPUs (AMD EPYC).", "r²SCAN+rVV10 relaxation of a slab in our DFT code, 7 runs (80 to 260 atoms): 48 to 1,348 s each on 16 vCPUs (AMD EPYC, Intel Xeon).", "r²SCAN+rVV10 single point of a slab in our DFT code, 3 runs (260 atoms): 456 to 541 s each on 60 vCPUs (AMD EPYC, Intel Xeon).", "r²SCAN+rVV10 single point of a slab in our DFT code, 4 runs (80 to 180 atoms): 64 to 389 s each on 16 vCPUs (AMD EPYC)."]}